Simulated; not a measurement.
{"reaction": "SiBr2I2 + HI → SiBrI3 + HBr", "what": "Protolysis in the gas: the I of HI takes the place of Br on Si, and that leaves with its H.", "about": "One reaction of two uncharged molecules in the gas. The first is a precursor for atomic layer or chemical vapour deposition, a fragment of one or the product of its earlier exchanges, and the other a co-reactant, etchant, by-product or radical that it may meet. Such reactions run where doses overlap, and are only analogues of those on a surface. The reaction was listed by rule, so the same pair may react faster in another way, and its molecules may never have been made. Each is taken as a monomer, though some, such as BH3 and many of Al's, dimerise. Formulas show which atoms are joined, and no multiple bonds.", "method": {"program": "PySCF 2.15.1, in Gaussian basis sets with density fitting. Elements beyond Kr have scalar-relativistic core potentials, and lighter ones no relativity.", "search": "The learned potential OrbMol-v2 searched each molecule's shapes, conformers and spins. It sought the path from random guesses with the bonds half made, and by drawing the free molecules together, and followed each saddle down on both sides. Isomers of one complex are taken to interconvert freely.", "structures": "The lowest few forms of each molecule and the lowest path's saddles were relaxed in ωB97X-D3(BJ), in def2-TZVP with def2-SVP on C and H. So were that path's intermediates, and the reactants' complex and the deepest one where the potential binds them by over 34 kJ/mol, in one whole spin. That functional also gave the harmonic vibrations (by finite differences), the dipoles, the Mayer bond orders and the Hirshfeld charges, whose free atoms are spherical, spin-restricted Hartree–Fock ones.", "energies": "Single points on those structures in def2-TZVPD, with no counterpoise correction. ωB97M-V is the main method, and each molecule has the spin that is lowest in it. Open shells are unrestricted, and so is a singlet saddle, pair's complex or molecule with a partly filled d shell, where ωB97X-D3(BJ) finds that lower. Those states were tested for stability only in that functional, from which the others start. The d⁰ molecules of Cr, Ru and Os were tested too, unless a doubt says otherwise, but are taken as open shells only where all four functionals prefer that by 8 kJ/mol or more, since exact exchange favours it. Other singlet molecules are restricted and untested. r²SCAN has no exact exchange, and usually puts barriers too low. Spin–orbit coupling is left out, but for the levels of free O, OH and halogen atoms, which are from separate first-order PBE0 runs in our DFT code.", "CCSD(T)": "On restricted Hartree–Fock orbitals with a frozen core, in def2-TZVPP, plus MP2's change on going to def2-QZVPP. It isn't extrapolated to a complete basis. Transition metals' outer s and p shells, and the d shells of Ga to Br and In to I, are correlated in these valence bases with no counterpoise correction, which overbinds their saddles and complexes (by up to 26 kJ/mol, or 39%, in a few tests in MP2).", "thermal_terms": "Ideal gases at 1 bar, of rigid rotors with unscaled harmonic vibrations, each in one conformer. The entropy of modes under about 100 cm⁻¹ is damped by Grimme's formula. All the methods share these terms.", "rates": "Transition-state theory from the free reactants over each saddle, with Eckart's tunnelling. That is in series with their meeting, as hard spheres 5 Å across, and with the products' parting, by detailed balance with such a meeting (or for a single product, with its falling apart at kT/h). They're forward rates, in the limit of high pressure, with any complex in a steady state. An error of 10 kJ/mol changes one eightfold at 300 °C. The shared entropies' error can be tenfold too, and isn't in the spread."}, "known_errors": ["Against measurements on small molecules, ωB97M-V missed three of our five marks. Its reaction enthalpies are off by 7 kJ/mol on average (8%) in 27 cases with no transition metal, which passed, and by 20 (24%) in 14 with one, which missed. Its 16 rates of abstraction are off threefold on average, which passed. Its 12 other rates are off twentyfold, and their changes between like cases by 106%, which missed. The worst are its only two of transition metals: Ti(NMe2)4 with NH3 is ten million times too slow, for no known reason, and Fe(CO)4 with H2, which changes spin, 20,000 times too fast. Its 20 activation energies are off by 7 kJ/mol (42%), which missed. In that order CCSD(T), which lacks that Ti case, is off by 6%, 16%, elevenfold, eightfold and 21%. Four more cases have no calculated rate. Nearly all the rates are of silanes and germanes, and none is of Mo, W, Ru, Rh or Ir, nor of an exchange between centres, a silylation, an addition to an oxo or a transfer of O.", "In 47 random cases with a rate, most of them small, a separate search from other random starts gave one over ten times higher in 1 (2%), by 300,000 times, and over ten times lower in 2.", "DFT refines only the potential's lowest saddle for a stage, unless that fails. "], "molecules": {"SiBr2I2": {"spin": "singlet", "reacting_bonds": ["Si–Br 2.19 Å, order 1.24"], "charges_e": ["Si +0.20"], "dipole_D": 0.43, "symmetry_number": 2}, "HI": {"spin": "singlet", "reacting_bonds": ["H–I 1.61 Å, order 0.99"], "dipole_D": 0.51, "symmetry_number": 1}, "SiBrI3": {"spin": "singlet", "reacting_bonds": ["Si–I 2.40 Å, order 1.23"], "charges_e": ["Si +0.18"], "dipole_D": 0.36, "symmetry_number": 3}, "HBr": {"spin": "singlet", "reacting_bonds": ["H–Br 1.42 Å, order 0.99"], "dipole_D": 0.95, "symmetry_number": 1}}, "reaction_enthalpy_at_298_K_kJ_mol": {"ωB97M-V": 11.4, "PW6B95-D3(BJ)": 7.8, "PBE0-D3(BJ)": 6.9, "r²SCAN-D4": 10.4, "CCSD(T)": 7.9, "range": "4.5 kJ/mol, 51% of their mean size", "signs": "agree"}, "of_which_zero_point_kJ_mol": 1.1, "reaction_entropy_at_298_K_J_mol_K": -4.8, "ωB97M-V_reaction_free_energy_at_1_bar_kJ_mol": {"100 °C": 13.3, "200 °C": 14.1, "300 °C": 14.8, "400 °C": 15.6}, "paths": [{"whole_spin": "singlet", "tries": 192, "path": "The lowest found. A lower one may exist.", "stages": [{"saddle_between": "the reactants' complex and the products' complex, by descents in DFT", "imaginary_mode_cm-1": "422i", "enthalpy_over_the_free_reactants_at_298_K_kJ_mol": {"ωB97M-V": 175.9, "PW6B95-D3(BJ)": 155.8, "PBE0-D3(BJ)": 146.8, "r²SCAN-D4": 152.7, "CCSD(T)": 170.6, "range": "29.1 kJ/mol, 18% of their mean size", "signs": "agree"}, "of_which_zero_point_kJ_mol": -1.3, "entropy_at_298_K_J_mol_K": -148.1, "parting": ["Si–Br 2.47 Å, order 0.70", "H–I 2.07 Å, order 0.31"], "forming": ["Si–I 2.72 Å, order 0.72", "H–Br 1.55 Å, order 0.66"], "other_bonds_between_the_two": ["Br–I 3.31 Å, order 0.12"], "charge_on_the_first_reactants_atoms_e": 0.04, "structure_Å": "Br 0.00 0.00 0.00; Si -1.15 -1.49 1.29; Br -3.17 -0.41 0.37; I -0.31 -3.49 0.23; I -0.29 -0.76 3.42; I -3.10 -2.92 2.52; H -3.86 -1.46 1.28"}]}], "rates": {"°C": [100, 200, 300, 400], "log10_rate_constant_cm3_per_molecule_and_s": {"ωB97M-V": [-38.8, -33.4, -29.9, -27.4], "PW6B95-D3(BJ)": [-35.9, -31.2, -28.1, -25.8], "PBE0-D3(BJ)": [-34.7, -30.2, -27.3, -25.2], "r²SCAN-D4": [-35.5, -30.9, -27.8, -25.6], "CCSD(T)": [-38.0, -32.8, -29.4, -27.0], "range": [4.1, 3.2, 2.6, 2.2]}, "ωB97M-V_log10_chance_per_collision": [-29.1, -23.8, -20.3, -17.9], "ωB97M-V_limited_at_300_°C_by": "a saddle", "ωB97M-V_tunnelling_factor_at_the_highest_saddle": [1.1, 1.1, 1.0, 1.0]}, "run_times": ["search over shapes, conformers and spins, with the learned potential OrbMol-v2, 4 runs (2 to 5 atoms): 7 to 49 s each on 4 vCPUs (AMD EPYC, Intel Xeon).", "ωB97X-D3(BJ) relaxations and vibrations, and single points in four functionals, in PySCF, 2 runs (5 atoms): 256 to 442 s each on 8 vCPUs (AMD EPYC, Intel Xeon).", "ωB97X-D3(BJ) relaxations and vibrations, and single points in four functionals, in PySCF, 2 runs (2 atoms): 10 to 11 s each on 4 vCPUs (AMD EPYC).", "search for a reaction's path, with the learned potential OrbMol-v2, 2 runs (7 atoms): 98 to 174 s each on 16 vCPUs (AMD EPYC).", "ωB97X-D3(BJ) saddle search and vibrations, and single points in four functionals, in PySCF (7 atoms): 2,539 s on 8 vCPUs (AMD EPYC).", "CCSD(T) in a triple-zeta basis, and MP2 in that and a quadruple-zeta one, in PySCF (7 atoms): 2,185 s on 32 vCPUs (AMD EPYC).", "CCSD(T) in a triple-zeta basis, and MP2 in that and a quadruple-zeta one, in PySCF, 2 runs (5 atoms): 643 to 1,000 s each on 16 vCPUs (AMD EPYC).", "CCSD(T) in a triple-zeta basis, and MP2 in that and a quadruple-zeta one, in PySCF, 2 runs (2 atoms): 5 to 6 s each on 4 vCPUs (AMD EPYC)."]}